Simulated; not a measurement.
{"property": "how strain changes a point defect's energies", "host": "zinc-blende BN", "formula": "BN", "defect": "Be on a site of B paired with O on a site of N", "symbol": "Be_B–O_N", "method": "Plane-wave PAW DFT, in a supercell of 256 sites with one k-point away from Γ, Gaussian smearing of 0.01 eV and no symmetry, at 0 K and without vibrations, dispersion or spin–orbit coupling. Each charge starts from its own lowest site, structure and spin, which a search of many sites, rebonded shapes and random moves had found in r²SCAN and HSE06, without strain and with an older build. HSE06 relaxed the atoms to 0.005 eV/Å without strain, and to 0.01 at each strain of the series. DD-r²SCAN and r²SCAN each moved the atoms again, without strain. Each method has its own lattice and elastic constants, and its cutoff's middle is 510 eV in HSE06, 570 eV in DD-r²SCAN and 570 eV in r²SCAN. DD-r²SCAN is a dielectric-dependent global hybrid on r²SCAN, whose 22.4% of exact exchange is the inverse of r²SCAN's optical permittivity. G₀W₀ gives only the slope of the host's gap, on r²SCAN's orbitals and lattice and among 6×6×6 k-points. Each relaxed cell was searched for lower electronic states. A strained one starts from the unstrained structure and magnetic order, so another form may come lower under strain. Dipoles come from the stress less the perfect supercell's, averaged over the defect's own symmetry.", "known_error": "Against measurements, and as a share of their mean size, HSE06 missed the volumes of 12 dopants in Si, Ge, GaAs and diamond by 20% on average, the pressure shifts of 16 levels in Si, Ge, GaAs and InP by 19%, and the traceless dipoles of 6 defects in Si and diamond by 26%, with every clear sign right. Most of those levels' shifts are largely the band's own. No other host was checked, and so no oxide or nitride.", "definitions": "Strain and stress are positive in tension. The conventional cell's a lies along x and its b in the plane of x and y, and tensors are listed as xx, yy, zz, yz, xz and xy. The elastic dipole is minus the formation energy's slope in the strain, with the atoms' chemical potentials fixed. The relaxation volume is that energy's slope in the pressure, where 1 Å³ is 6.24 meV/GPa. It's the crystal's change of volume at a fixed number of sites. An atom's listed neighbours are only its nearest, and may leave out bonds that are over about a tenth longer. Under biaxial strain the crystal is a film on the named plane with a free face, and under uniaxial stress a bar along the named direction with free sides, both by linear elasticity. Slopes are for the printed orientation under each equivalent plane or direction. The series takes at each sign the one that lowers the energy most, as if the defect could turn.", "notes": [], "host_crystal": {"space_group": "F-43m", "a_b_c_Å": {"HSE06": [3.596, 3.596, 3.596], "DD-r²SCAN": [3.592, 3.592, 3.592], "r²SCAN": [3.61, 3.61, 3.61]}, "volume_per_atom_Å3": {"HSE06": 5.81, "DD-r²SCAN": 5.79, "r²SCAN": 5.88}, "bulk_modulus_GPa": {"HSE06": 404, "DD-r²SCAN": 411, "r²SCAN": 390}, "elastic_constants_in_HSE06_GPa": {"C11": 841, "C12": 186, "C44": 482}, "band_gap_eV": {"HSE06": 5.8, "DD-r²SCAN": 6.7, "r²SCAN": 5.0}, "gap_under_pressure_meV_per_GPa": {"HSE06": 3.3, "DD-r²SCAN": 3.8, "r²SCAN": 3.3, "G₀W₀": 5.0}}, "states": [{"charge": 0, "net_spin_μB": 0, "structure_in_HSE06": {"point_group_within_0.04_Å": "3m", "in_words": "One O has 3 B at 1.58 Å and 1 Be at 1.70 Å, and lies on a site of N, which in the perfect crystal has 4 neighbours at a mean 1.56 Å. One Be has 3 N at 1.62 Å and 1 O at 1.70 Å, and lies on a site of B, which in the perfect crystal has 4 neighbours at a mean 1.56 Å.", "nearest_atoms_Å": ["Be -0.49 -0.49 0.49", "O 0.49 0.49 -0.49", "B -0.48 1.37 -1.37", "B 1.37 1.37 0.48", "B 1.37 -0.48 -1.37", "N -1.41 0.49 1.41", "N -1.41 -1.41 -0.49", "N 0.49 -1.41 1.41"]}, "Bader_charges_and_volumes_in_HSE06": "O -1.62 e and 9.4 Å³; Be +1.70 e and 1.3 Å³; the perfect host's B +2.24 e and 1.5 Å³; the perfect host's N -2.24 e and 10.1 Å³", "elastic_dipole_eV": {"HSE06": [5.7, 5.7, 5.7, 0.5, 0.5, -0.5], "DD-r²SCAN": [5.7, 5.7, 5.7, 0.6, 0.6, -0.6], "r²SCAN": [5.6, 5.6, 5.6, 0.6, 0.6, -0.6]}, "relaxation_volume_Å3": {"HSE06": 2.3, "DD-r²SCAN": 2.2, "r²SCAN": 2.3}, "slopes_of_the_formation_energy": {"meV_per_%_of_biaxial_strain": {"(0 0 1), (0 1 0), (1 0 0)": {"HSE06": -89, "DD-r²SCAN": -89, "r²SCAN": -88}}, "meV_per_%_of_strain_under_uniaxial_stress": {"[1 1 0], [1 0 -1], [0 1 -1]": {"HSE06": -40, "DD-r²SCAN": -40, "r²SCAN": -39}, "[1 -1 0], [0 1 1], [1 0 1]": {"HSE06": -50, "DD-r²SCAN": -51, "r²SCAN": -51}}}}], "agreement_of_the_methods": "Each of the defect's volumes and slopes has 3 methods. Of the 4 that aren't close to zero, they agree on every sign, and their range is a median 3% of the largest size.", "series_in_HSE06": {"hydrostatic_pressure": {"volume_change_%": [-1.5, 0.0, 1.5], "pressure_GPa": [6.24, 0.0, -5.89], "band_gap_eV": [5.824, 5.805, 5.784], "charge_0": {"change_in_formation_energy_meV": [85, 0, -86], "mean_distance_from_O_to_its_3_nearest_B_Å": [1.576, 1.585, 1.594], "mean_distance_from_Be_to_its_3_nearest_N_Å": [1.612, 1.621, 1.63]}}, "biaxial_strain_on_(0 0 1)_unless_another_is_named": {"strain_%": [-2.0, -1.0, 0.0, 1.0, 2.0], "stress_GPa": [-20.32, -9.8, 0.0, 9.12, 17.6], "volume_change_per_unit_strain": 1.56, "band_gap_eV": [5.566, 5.687, 5.805, 5.522, 5.257], "charge_0": {"change_in_formation_energy_meV": [160, 85, 0, -93, -194], "mean_distance_from_O_to_its_3_nearest_B_Å": [1.566, 1.576, 1.585, 1.594, 1.603], "mean_distance_from_Be_to_its_3_nearest_N_Å": [1.603, 1.612, 1.621, 1.631, 1.64]}}, "uniaxial_stress_along_[1 1 0]_unless_another_is_named": {"strain_%": [-1.0, 0.0, 1.0], "stress_GPa": [-9.84, 0.0, 9.25], "volume_change_per_unit_strain": 0.79, "band_gap_eV": [5.718, 5.805, 5.655], "charge_0": {"direction": ["[1 1 0]", null, "[1 -1 0]"], "change_in_formation_energy_meV": [38, 0, -52], "mean_distance_from_O_to_its_3_nearest_B_Å": [1.583, 1.585, 1.592], "mean_distance_from_Be_to_its_3_nearest_N_Å": [1.618, 1.621, 1.628]}}}, "run_times": ["HSE06 relaxation and search for lower states of the perfect supercell, in the DFT code (256 atoms): 29 s on one H200.", "HSE06 relaxation and search for lower states, in the DFT code (256 atoms): 31 s on one H100.", "HSE06 relaxations and searches for lower states under strain of the perfect supercell, in the DFT code (256 atoms): 44 s on one H100.", "HSE06 relaxations and searches for lower states under strain of the perfect supercell, in the DFT code, 3 runs (256 atoms): 42 to 103 s each on one H200.", "HSE06 relaxations and searches for lower states under strain, in the DFT code (256 atoms): 179 s on one H100.", "DD-r²SCAN relaxation and search for lower states of the perfect supercell, in the DFT code (256 atoms): 29 s on one H200.", "DD-r²SCAN relaxation and search for lower states, in the DFT code (256 atoms): 34 s on one H100.", "r²SCAN relaxation and search for lower states of the perfect supercell, in the DFT code (256 atoms): 100 s on 8 vCPUs (AMD EPYC).", "r²SCAN relaxation and search for lower states, in the DFT code (256 atoms): 146 s on 8 vCPUs (AMD EPYC 9755)."]}